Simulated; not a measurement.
{"title": "Ordered monolayers of R–PO(OH)₂ (R = octadecyl) on bare Rh(111)", "method": "Plane-wave PAW DFT in VASP 6.6.1, at 0 K with no vibrations. rev-vdW-DF2 relaxed the structures, and r²SCAN+rVV10, optB88-vdW and BEEF-vdW are single points on those. The three vdW-DFs use VASP's recommended PAW datasets at 500 eV, and r²SCAN+rVV10 harder ones at 600 eV. The single points have real-space projectors, a dipole correction and on a metal a finer mesh of k-points than the relaxations. Smearing is Gaussian, of 0.15 eV on a metal and otherwise 0.03, and energies are extrapolated to none. At each density, rigid molecules with extended chains were packed from random starts, the learned potential PET-MAD-S with D3 relaxed and varied the best of those, and DFT relaxed the lowest few. The free molecule is the lowest of up to four conformers, with its chain extended.", "known_errors": "This kind of calculation missed our marks against measured monolayers, each of which was compared at its measured density, or else at the one with the lowest energy per molecule. For 33 layers the change of work function was off by 0.5 to 0.6 eV (69 to 87%, by the functional), mostly too negative, which is about as poor as guessing one value. Only 8 of those were measured from a clean face, and there rev-vdW-DF2 was off by 0.4 eV (56%). The tilts of 22 were off by 23° (109%), mostly too large. The thicknesses of 13 were off by 18%, and the densities of 18 by 19%, both mostly too small. The energies are unchecked. A second, harder search of 55 random layers found a packing over 0.1 eV lower for 3 of them, by up to 0.3 eV (16%). It moved their changes of work function, which depend strongly on the packing, by about 0.14 eV (12%) on average, and by up to 1.6 eV. Finer k-points moved 16 layers' energies by at most 0.02 eV (0.3% on average). The layer is a perfect crystal with at most three molecules in its cell, on a flat face. So small a cell can space the heads unevenly, which overstates a layer's crowding. A real layer has disordered chains, domains and pinholes, and may rebuild the face, as thiolates do on Cu, Ag and Au by binding adatoms. The search started from the stated form of the head, with acidic protons free to move, so another form may be lower. No barrier to forming the layer, or to its falling apart, was calculated. The energies leave out the entropy that a gas loses on binding, and any solvent, so they don't by themselves say which density forms. ", "face": {"name": "bare Rh(111)", "made": "The slab was cut from the bulk crystal, with 4 atomic layers. The lowest 2 are held at the bulk's places. It keeps the lattice constants of r²SCAN+rVV10, and was relaxed again in each layer's own cell.", "caveat": "In r²SCAN+rVV10 this slab is slightly lower with weak magnetic moments, which are probably an artefact of the functional."}, "molecule": {"formula": "C₁₈H₃₉O₃P", "smiles": "OP(=O)(O)CCCCCCCCCCCCCCCCCC", "R": "octadecyl"}, "equation": "R–PO(OH)₂ → RPO₃* + H₂", "notation": "* marks what is on the face, and a negative energy is downhill from the clean face and the gas. A tilt is from the face's normal, and the thickness runs from the clean face's highest atom to each molecule's highest, both other than H, and is averaged over the cell's molecules. The change of work function is that of the vacuum level over the face, against that under the slab.", "layers": [{"molecules_per_nm²": 4.6, "area_per_molecule_Å²": 21.7, "molecules_in_the_cell": 2, "k_points": "5×9", "energy_of_the_equation_per_molecule_eV": {"rev-vdW-DF2": -2.22, "r²SCAN+rVV10": -2.5, "optB88-vdW": -2.97, "BEEF-vdW": -1.16}, "energy_per_area_in_rev-vdW-DF2_eV_per_nm²": -10.2, "change_of_work_function_eV": {"rev-vdW-DF2": -1.14, "r²SCAN+rVV10": -0.92, "optB88-vdW": -1.08, "BEEF-vdW": -0.88}, "work_function_of_the_clean_slab_eV": {"rev-vdW-DF2": 5.46, "r²SCAN+rVV10": 5.25, "optB88-vdW": 5.46, "BEEF-vdW": 5.36}, "tilt_of_each_tail_degrees": [39, 40], "thickness_Å": 20.7, "gauche_bonds_within_the_cell's_tails": 0, "each_molecule's_bonds_to_the_face_Å": ["O–Rh 2.03, O–Rh 2.04, O–Rh 2.04", "O–Rh 2.01, O–Rh 2.03, O–Rh 2.03"], "packings_relaxed_with_the_potential": 80, "DFT's_other_packings_above_it_eV_per_molecule": [0.0, 0.02]}, {"molecules_per_nm²": 4.02, "area_per_molecule_Å²": 24.9, "molecules_in_the_cell": 1, "k_points": "9×9", "energy_of_the_equation_per_molecule_eV": {"rev-vdW-DF2": -2.29, "r²SCAN+rVV10": -2.55, "optB88-vdW": -3.01, "BEEF-vdW": -1.53}, "energy_per_area_in_rev-vdW-DF2_eV_per_nm²": -9.2, "change_of_work_function_eV": {"rev-vdW-DF2": -1.12, "r²SCAN+rVV10": -0.92, "optB88-vdW": -1.05, "BEEF-vdW": -0.86}, "work_function_of_the_clean_slab_eV": {"rev-vdW-DF2": 5.47, "r²SCAN+rVV10": 5.24, "optB88-vdW": 5.45, "BEEF-vdW": 5.35}, "tilt_of_each_tail_degrees": [45], "thickness_Å": 19.4, "gauche_bonds_within_the_cell's_tails": 0, "each_molecule's_bonds_to_the_face_Å": ["O–Rh 2.03, O–Rh 2.05, O–Rh 2.06"], "packings_relaxed_with_the_potential": 80, "DFT's_other_packings_above_it_eV_per_molecule": [0.02, 0.03]}, {"molecules_per_nm²": 3.22, "area_per_molecule_Å²": 31.1, "molecules_in_the_cell": 1, "k_points": "6×9", "energy_of_the_equation_per_molecule_eV": {"rev-vdW-DF2": -2.22, "r²SCAN+rVV10": -2.48, "optB88-vdW": -2.94, "BEEF-vdW": -1.43}, "energy_per_area_in_rev-vdW-DF2_eV_per_nm²": -7.1, "change_of_work_function_eV": {"rev-vdW-DF2": -0.83, "r²SCAN+rVV10": -0.66, "optB88-vdW": -0.77, "BEEF-vdW": -0.6}, "work_function_of_the_clean_slab_eV": {"rev-vdW-DF2": 5.46, "r²SCAN+rVV10": 5.25, "optB88-vdW": 5.46, "BEEF-vdW": 5.37}, "tilt_of_each_tail_degrees": [57], "thickness_Å": 16.1, "gauche_bonds_within_the_cell's_tails": 0, "each_molecule's_bonds_to_the_face_Å": ["O–Rh 2.03, O–Rh 2.04, O–Rh 2.06"], "packings_relaxed_with_the_potential": 80, "DFT's_other_packings_above_it_eV_per_molecule": [0.06, 0.07]}], "between_the_densities": {"molecules_per_nm²_with_the_lowest_energy_per_molecule": {"rev-vdW-DF2": 4.02, "r²SCAN+rVV10": 4.02, "optB88-vdW": 4.02, "BEEF-vdW": 4.02}, "one_density_is_within_0.05_eV_of_the_lowest_in_every_method": true, "energy_of_each_added_molecule_eV": {"from 3.22 to 4.02 per nm²": {"rev-vdW-DF2": -2.6, "r²SCAN+rVV10": -2.8, "optB88-vdW": -3.3, "BEEF-vdW": -1.9}, "from 4.02 to 4.60 per nm²": {"rev-vdW-DF2": -1.8, "r²SCAN+rVV10": -2.1, "optB88-vdW": -2.6, "BEEF-vdW": 1.4}}, "note": "An added molecule's energy is a small difference between two layers, which magnifies their errors several times."}, "structure_of_one_layer": {"molecules_per_nm²": 4.6, "cell_Å": [[-6.696, -6.959, 0.0], [4.018, -2.32, 0.0], [0.0, 0.0, 54.0]], "atoms_Å": ["Rh 2.68 -3.09 1.00 held", "Rh 0.00 -1.55 3.19 held", "Rh 1.34 -2.32 5.38", "Rh 2.70 -3.09 7.56", "Rh 0.00 -3.09 1.00 held", "Rh 1.34 -3.87 3.19 held", "Rh -1.34 -2.32 5.41", "Rh -0.01 -3.10 7.58", "Rh -2.68 -7.73 1.00 held", "Rh -5.36 -6.19 3.19 held", "Rh -4.02 -6.96 5.37", "Rh -2.68 -7.73 7.50", "Rh 1.34 -0.77 1.00 held", "Rh 2.68 -1.55 3.19 held", "Rh 0.00 -0.01 5.38", "Rh 1.34 -0.74 7.57", "Rh -1.34 -5.41 1.00 held", "Rh 0.00 -6.19 3.19 held", "Rh -2.67 -4.64 5.37", "Rh -1.33 -5.43 7.52", "Rh -4.02 -5.41 1.00 held", "Rh -2.68 -6.19 3.19 held", "Rh -1.33 -6.95 5.37", "Rh -4.05 -5.43 7.53", "Rh -2.68 -3.09 1.00 held", "Rh -1.34 -3.87 3.19 held", "Rh 0.01 -4.63 5.40", "Rh -2.68 -3.08 7.55", "O 2.67 -2.97 9.59", "P 1.38 -2.27 10.09", "O 0.11 -3.03 9.62", "O 1.38 -0.79 9.61", "C 1.43 -2.28 11.91", "C 1.50 -3.67 12.55", "C 1.78 -3.63 14.06", "C 1.92 -5.02 14.69", "C 2.28 -5.03 16.19", "C 2.48 -6.44 16.75", "C 2.89 -6.49 18.23", "C 3.11 -7.92 18.74", "C 3.53 -8.00 20.21", "C 3.76 -9.44 20.71", "C 4.17 -9.53 22.18", "C 4.40 -10.96 22.66", "C 4.82 -11.05 24.13", "C 5.04 -12.48 24.63", "C 5.45 -12.55 26.10", "C 5.66 -13.97 26.62", "C 6.08 -14.02 28.10", "C 6.24 -15.45 28.63", "H 0.56 -1.70 12.27", "H 2.34 -1.69 12.16", "H 0.56 -4.21 12.34", "H 2.29 -4.25 12.04", "H 2.71 -3.06 14.24", "H 0.97 -3.07 14.58", "H 2.71 -5.58 14.14", "H 0.99 -5.60 14.55", "H 3.21 -4.44 16.34", "H 1.50 -4.50 16.77", "H 3.25 -6.96 16.15", "H 1.55 -7.02 16.61", "H 2.12 -6.00 18.85", "H 3.81 -5.91 18.38", "H 2.19 -8.51 18.59", "H 3.88 -8.41 18.12", "H 2.76 -7.52 20.84", "H 4.45 -7.42 20.37", "H 4.53 -9.92 20.07", "H 2.84 -10.03 20.55", "H 3.40 -9.05 22.81", "H 5.10 -8.94 22.34", "H 5.18 -11.45 22.03", "H 3.48 -11.56 22.51", "H 4.05 -10.56 24.76", "H 5.74 -10.47 24.29", "H 5.80 -12.98 24.01", "H 4.11 -13.07 24.49", "H 6.39 -11.98 26.24", "H 4.69 -12.04 26.72", "H 6.42 -14.49 26.01", "H 4.72 -14.55 26.49", "H 7.03 -13.47 28.22", "H 5.33 -13.48 28.71", "H 6.60 -15.45 29.67", "H 5.28 -15.99 28.60", "H 6.96 -16.02 28.02", "O -2.69 -3.21 9.58", "P -2.71 -4.69 10.02", "O -1.45 -5.46 9.52", "O -3.99 -5.44 9.56", "C -2.61 -4.79 11.80", "C -2.50 -6.25 12.25", "C -2.06 -6.35 13.71", "C -1.84 -7.79 14.16", "C -1.38 -7.88 15.61", "C -1.14 -9.31 16.07", "C -0.71 -9.38 17.53", "C -0.48 -10.81 18.02", "C -0.07 -10.88 19.48", "C 0.16 -12.31 19.97", "C 0.57 -12.38 21.43", "C 0.79 -13.81 21.92", "C 1.20 -13.89 23.39", "C 1.42 -15.32 23.88", "C 1.84 -15.38 25.35", "C 2.05 -16.81 25.85", "C 2.49 -16.87 27.32", "C 2.68 -18.30 27.82", "H -3.48 -4.28 12.25", "H -1.71 -4.22 12.09", "H -3.48 -6.75 12.10", "H -1.79 -6.79 11.61", "H -1.12 -5.78 13.84", "H -2.80 -5.87 14.37", "H -1.10 -8.28 13.49", "H -2.78 -8.36 14.03", "H -0.45 -7.29 15.73", "H -2.13 -7.40 16.26", "H -0.38 -9.79 15.43", "H -2.06 -9.90 15.93", "H -1.47 -8.89 18.17", "H 0.22 -8.79 17.67", "H -1.40 -11.40 17.86", "H 0.29 -11.29 17.39", "H -0.84 -10.39 20.11", "H 0.86 -10.29 19.63", "H 0.93 -12.79 19.34", "H -0.76 -12.90 19.81", "H -0.20 -11.89 22.06", "H 1.49 -11.79 21.59", "H 1.56 -14.30 21.29", "H -0.14 -14.40 21.76", "H 0.43 -13.40 24.01", "H 2.13 -13.30 23.54", "H 2.19 -15.81 23.25", "H 0.50 -15.90 23.73", "H 2.77 -14.80 25.49", "H 1.08 -14.88 25.97", "H 2.81 -17.32 25.23", "H 1.12 -17.39 25.72", "H 3.43 -16.30 27.44", "H 1.74 -16.35 27.94", "H 3.03 -18.32 28.87", "H 1.74 -18.86 27.77", "H 3.42 -18.84 27.21"]}, "run_times": ["rev-vdW-DF2 relaxation of a molecule in VASP, with the learned potential PET-MAD-S choosing the steps, 3 runs (61 atoms): 573 to 789 s each on 32 vCPUs (AMD EPYC).", "single points of a molecule in VASP, in rev-vdW-DF2, optB88-vdW, BEEF-vdW (61 atoms): 480 s on 32 vCPUs (AMD EPYC).", "single points of a molecule in VASP, in r²SCAN+rVV10 (61 atoms): 666 s on 32 vCPUs (Intel Xeon).", "rev-vdW-DF2 relaxation of a molecule in VASP, with the learned potential PET-MAD-S choosing the steps (2 atoms): 160 s on 8 vCPUs (AMD EPYC).", "single points of a molecule in VASP, in rev-vdW-DF2, optB88-vdW, BEEF-vdW (2 atoms): 206 s on 8 vCPUs (AMD EPYC).", "single points of a molecule in VASP, in r²SCAN+rVV10 (2 atoms): 183 s on 8 vCPUs (AMD EPYC).", "search over packings with the learned potential PET-MAD-S and D3 (146 atoms): 1,244 s on 32 vCPUs (AMD EPYC).", "rev-vdW-DF2 relaxation in VASP, with the learned potential PET-MAD-S choosing the steps, 10 runs (75 to 146 atoms): 1,960 to 11,581 s each on 32 vCPUs (AMD EPYC, Intel Xeon).", "rev-vdW-DF2 relaxation in VASP, with the learned potential PET-MAD-S choosing the steps, 7 runs (16 to 28 atoms): 1,066 to 4,828 s each on 16 vCPUs (AMD EPYC, Intel Xeon).", "single points in VASP, in rev-vdW-DF2, optB88-vdW, BEEF-vdW, 4 runs (75 to 146 atoms): 3,726 to 8,632 s each on 32 vCPUs (AMD EPYC, Intel Xeon).", "single points in VASP, in r²SCAN+rVV10, 6 runs (16 to 146 atoms): 5,041 to 19,081 s each on 32 vCPUs (AMD EPYC).", "single points in VASP, in rev-vdW-DF2, with spin, 3 runs (75 to 146 atoms): 1,453 to 3,890 s each on 32 vCPUs (AMD EPYC, Intel Xeon).", "single points in VASP, in rev-vdW-DF2, optB88-vdW, BEEF-vdW, 4 runs (16 to 28 atoms): 2,931 to 5,908 s each on 16 vCPUs (AMD EPYC).", "search over packings with the learned potential PET-MAD-S and D3, 2 runs (75 to 79 atoms): 294 to 391 s each on 16 vCPUs (AMD EPYC, Intel Xeon)."]}